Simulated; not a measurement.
{"film": "amorphous In–Hf oxide (In:Hf = 5:1)", "defect": "an oxygen vacancy", "series": "Oxygen vacancies in amorphous In–Hf oxide (In:Hf = 5:1), from site to site", "method": "Plane-wave PAW DFT in our DFT code, at the one k-point (¼, ¼, ¼) and at the film's own fixed lattice. r²SCAN found the structures, with the middle of a smooth cutoff at 330 eV in the searches and then at 540 eV. HSE06, DD-PBE0 and HISS are single points at those structures, at 510 eV. DD-PBE0 has 1/ε∞ = 0.243 of exact exchange, by the film's calculated ε∞, and HISS is a double range-separated hybrid. An even number of electrons was relaxed without spin, and then tested for a lower magnetic state in r²SCAN, but in the hybrids only at saddles with a narrow gap. \"HSE06, relaxed\" is no single point, but has each structure converged again in HSE06. At each charge DFT relaxed starting structures about the site, and for a full shell that stayed there a learned potential proposed more. The lowest form at the site was taken, which needn't be the lowest in the cell. Where hops were searched, it then settled, step by step, into any lower minimum that it reaches with its electrons kept, either over less than 0.2 eV or, if that minimum is no hop away, by a way no higher than its lowest hop. Values are for the settled form unless they say otherwise. A vacancy lies at that O site of the perfect film which is left over when all O are matched to those by the least movement, so it can move while trapped electrons stay on some of the same metals. An ionised one often settles at another site, and its main level then includes that move. Annealing, which wasn't done, would let an ionised one find lower sites and the glass close up further about it, and so raise its levels. Where no other start held two electrons, some moved metals or an O by 1 to 3 Å to make room for them, and how fast such a form arises is unknown. A hop moves an O or H by over 1.5 Å to another site, or changes what an H is bonded to. It keeps any trapped electrons at every minimum and saddle on its way, and in r²SCAN has a barrier back of at least 0.15 eV. Its barrier is r²SCAN's highest saddle over the start, with no zero-point energy or correction for images. Where it has several, those within 0.1 eV of that one were tested too, and some lower ones, as where its prefactor is large. Its rate adds the waiting time over any of them that lengthens the wait by a quarter or more in some method. An untested one may still be the slowest. A rate is along that one way, and counts no time in any minimum but the start. A hop's end may fall further. A single hop may be undone, so these aren't the activation energies of diffusion. Climbing-image nudged elastic bands (NEBs) ran towards the likeliest neighbouring minima. A saddle was sought at each hump, and any that converged was relaxed down both sides, until saddles, or NEBs with no hump, joined the two ends, or a few rounds had run. The lowest hops found are given, with each sort of end in turn. Rates are from harmonic transition-state theory with quantum modes and no thermal expansion, times Skodje and Truhlar's tunnelling factor for a parabolic barrier. A prefactor is one saddle's rate divided by exp(−barrier/kT), so it includes the zero-point energy, which the barrier leaves out. Every method's rate has r²SCAN's prefactor, in which any other mode within 15 cm⁻¹ of zero counts as 15. The modes are the whole cell's, at the lower cutoff. Structures and charges are r²SCAN's. A metal counts as bonded to O and to H within 2.65 and 2.45 Å for In and 2.75 and 2.45 Å for Hf. A bond to O is broken or made if it passes that by 0.15 Å on both sides. Coordinates are in Å from the O, the vacant site, the H or the middle of two H.", "film's_making": "The film is modelled by 6 cubic and periodic cells of 155 atoms, with no surface and no hydrogen of their own. They're fully oxidised (In at +3, Hf at +4), so no cation dopes them, and they have no carriers. A learned potential cooled each from a melt, at 30 K/ps from 1,900 to 700 K, at no pressure. Its cations began mixed at random, and cells so small can't show whether they would separate. 5 more of this film's cells were dropped for beginning to crystallise. r²SCAN relaxed the cells to zero pressure, though a cube keeps a shear stress, mostly of 1 to 2 GPa, and aged them: it put a vacancy (neutral, and +2) or a proton at each O, or a hydride beside each metal atom, relaxed, undid that and relaxed again, and kept forms that were over 0.04 eV lower with no O–O or metal–metal bond. A wider search can still find lower ones. A sputtered or ALD film isn't made so, and its structure may differ.", "known_errors": "A random sample of defects was repeated, across some tens of amorphous oxides of In or Sn with various other cations. At the same structures, 55 r²SCAN barriers differed in VASP by 0.04 eV (root mean square; 5% of their mean). Against the RPA at the same structures, 227 barriers differed by 14% of their mean in r²SCAN, 8% in HSE06, 7% in DD-PBE0 and 18% in HISS (root mean squares). On average r²SCAN's were 7% lower, and HISS's 7% higher. The following tests are of the same methods in amorphous In–Ga–Zn oxides, and not in this film. At 34 sites r²SCAN's search was repeated with twice the effort and another seed. Of their 50 lowest barriers, 37 stayed within 0.05 eV. The rest moved by a median of 24%, and three several-fold, mostly as the defect began in another form. At the full cutoff and with opposite finite differences, 12 hops' r²SCAN prefactors moved by 0.08 of a decade (root mean square; 20%), but the harmonic approximation itself wasn't tested. Converged again in cells eight times as large, in r²SCAN at the lower cutoff, 61 barriers moved by 0.10 eV (root mean square; 12% of their mean), and most where the defect rearranges the film widely. Nine more had saddles whose filled level lay over r²SCAN's conduction edge or within 0.3 eV of it, and at least four of those ionised. Even with their electrons kept at the defect, the nine fell by 25% on average (17% in HSE06 at those structures), and two by over 75%. ", "lab_check": "Nothing that this method gives for defects in this film has been checked against measurements. Against six measured amorphous oxides with Sn or Mg, HSE06's gaps were on average 31% too narrow, and HISS's and DD-PBE0's 12 and 15% off (root mean squares). What follows is of the same method in oxides of In, Ga and Zn alone. We found no measured barrier or rate that is known to be this defect's, so these values are unchecked. Models of films' anneals and transistors' drift that were built on like calculations have missed their tests against measurements.", "cell": {"atoms": "In50 Hf10 O95", "side_Å": 12.62, "film's_density_g/cm³": 7.47}, "site": "cell 2, site 71 (In4), an O that was chosen at random, apart from its cell's others", "charges": [{"charge": "+2", "start": {"vacant_O_site_in_the_perfect_film": {"its_metals_(and_how_many_O_each_has)": "In at 2.14 Å (5 O), In at 2.18 Å (6 O), In at 2.21 Å (6 O), In at 2.37 Å (6 O)", "Bader_charge_e": -1.26, "electron's_potential_energy_over_the_mean_at_O_eV": 0.15}}, "search": "12 relaxations at neighbouring places, 25 NEBs and 29 saddles", "hops": [{"hop": "the vacancy moves", "saddles_on_the_way": 3, "at_the_highest": "a rearrangement on the way", "film's_change": {"furthest_move": "O by 1.59 Å", "move_over_0.5_Å": "10 O and 2 In", "bonds_broken": "7 In–O and 1 Hf–O", "bonds_made": "11 In–O and 1 Hf–O"}, "saddle": {"its_unstable_mode_moves_most": "O", "moving_O's_metals": "In at 2.05 Å (5 O), In at 2.07 Å (5 O), In at 2.09 Å (6 O)", "atoms_within_3.5_Å_of_the_moving_O_xyz": "O 0.00 0.00 0.00; In -1.60 -0.25 -1.25; In 0.15 2.04 0.30; In 1.54 -1.36 0.38; O -2.49 1.25 0.14; O 2.46 0.18 1.54; O -0.74 2.33 -1.57; O 0.47 -1.80 2.28; O 0.40 1.97 2.38; O -0.58 -1.44 -2.71; O 0.54 -3.02 -0.58; In -2.72 -0.14 1.68; O 2.84 -1.06 -1.40; O -2.96 -1.52 -0.32; In 1.13 0.09 3.23", "imaginary_wavenumber_cm⁻¹": 72}, "end": {"metals_about_the_emptied_site": "In3"}, "end_over_the_start_eV": {"r²SCAN": 0.22, "HSE06": 0.39, "DD-PBE0": 0.39, "HISS": 0.56, "HSE06, relaxed": 0.42}, "barrier_eV": {"r²SCAN": 0.42, "HSE06": 0.54, "DD-PBE0": 0.55, "HISS": 0.65, "HSE06, relaxed": 0.58}, "barrier's_range_across_methods": {"eV": 0.22, "percent_of_their_mean": 41}, "zero-point_change_eV": -0.05, "other_saddles_that_slow_it": [{"over_r²SCAN's_highest_eV": {"r²SCAN": -0.07, "HSE06": -0.03, "DD-PBE0": -0.03, "HISS": 0.03}, "imaginary_wavenumber_cm⁻¹": 91, "zero-point_change_eV": -0.06, "prefactor_THz": {"100 °C": 54.0, "250 °C": 44.0, "400 °C": 40.0}}], "rates": {"100 °C": {"prefactor_THz": 11.0, "log10_of_the_rate_per_second": {"r²SCAN": 7.3, "HSE06": 5.6, "DD-PBE0": 5.6, "HISS": 4.1, "HSE06, relaxed": 5.2}, "range_in_decades": 3.2}, "250 °C": {"prefactor_THz": 9.1, "log10_of_the_rate_per_second": {"r²SCAN": 8.8, "HSE06": 7.7, "DD-PBE0": 7.7, "HISS": 6.6, "HSE06, relaxed": 7.3}, "range_in_decades": 2.3}, "400 °C": {"prefactor_THz": 8.5, "log10_of_the_rate_per_second": {"r²SCAN": 9.7, "HSE06": 8.8, "DD-PBE0": 8.8, "HISS": 8.0, "HSE06, relaxed": 8.5}, "range_in_decades": 1.8}}, "notes": ["Its rates count the other saddle given too, while the barrier and the prefactor beside them are those of r²SCAN's highest alone. A height over it is from single points at both saddles, as the search left them, with spin tested only at a narrow gap. Relaxed HSE06 takes HSE06's."]}, {"hop": "the vacancy moves", "saddles_on_the_way": 2, "film's_change": {"furthest_move": "O by 2.06 Å", "move_over_0.5_Å": "9 O and 1 In", "bonds_broken": "7 In–O and 2 Hf–O", "bonds_made": "9 In–O and 1 Hf–O"}, "saddle": {"its_unstable_mode_moves_most": "O", "moving_O's_metals": "In at 2.02 Å (5 O), In at 2.11 Å (5 O), In at 2.58 Å (6 O)", "atoms_within_3.5_Å_of_the_moving_O_xyz": "O 0.00 0.00 0.00; In -1.05 0.70 1.58; In 1.59 -1.35 -0.36; In -0.31 2.14 -1.40; O 1.22 -0.30 -2.28; In -1.75 -2.08 -0.63; O -1.71 2.32 0.18; O 0.22 -2.89 -0.83; O -2.86 -0.33 -1.00; O 2.29 0.58 2.00; O 1.85 2.33 -1.46; In 2.92 1.73 0.38; O -0.98 -0.77 3.19; O 2.07 -2.21 1.69", "imaginary_wavenumber_cm⁻¹": 120}, "end": {"metals_about_the_emptied_site": "In3Hf"}, "end_over_the_start_eV": {"r²SCAN": 0.29, "HSE06": 0.4, "DD-PBE0": 0.4, "HISS": 0.48, "HSE06, relaxed": 0.41}, "barrier_eV": {"r²SCAN": 0.66, "HSE06": 0.73, "DD-PBE0": 0.73, "HISS": 0.84, "HSE06, relaxed": 0.76}, "barrier's_range_across_methods": {"eV": 0.18, "percent_of_their_mean": 24}, "zero-point_change_eV": -0.05, "rates": {"100 °C": {"prefactor_THz": 51.0, "log10_of_the_rate_per_second": {"r²SCAN": 4.8, "HSE06": 3.8, "DD-PBE0": 3.9, "HISS": 2.4, "HSE06, relaxed": 3.4}, "range_in_decades": 2.4}, "250 °C": {"prefactor_THz": 45.0, "log10_of_the_rate_per_second": {"r²SCAN": 7.3, "HSE06": 6.6, "DD-PBE0": 6.6, "HISS": 5.6, "HSE06, relaxed": 6.3}, "range_in_decades": 1.7}, "400 °C": {"prefactor_THz": 42.0, "log10_of_the_rate_per_second": {"r²SCAN": 8.7, "HSE06": 8.1, "DD-PBE0": 8.2, "HISS": 7.3, "HSE06, relaxed": 7.9}, "range_in_decades": 1.4}}}, {"hop": "the vacancy moves", "saddles_on_the_way": 2, "film's_change": {"furthest_move": "O by 2.72 Å", "move_over_0.5_Å": "23 O and 10 In", "bonds_broken": "15 In–O and 3 Hf–O", "bonds_made": "18 In–O and 4 Hf–O"}, "saddle": {"its_unstable_mode_moves_most": "O", "moving_O's_metals": "In at 2.21 Å (6 O), In at 2.23 Å (6 O), In at 2.25 Å (5 O)", "atoms_within_3.5_Å_of_the_moving_O_xyz": "O 0.00 0.00 0.00; In -0.75 -0.64 -1.98; In 2.05 -0.87 0.06; In -1.76 1.31 0.47; O -2.35 -0.55 -0.47; O 1.47 -0.25 -2.05; O 1.98 0.83 1.61; In -1.50 -1.94 1.10; O -0.99 -0.63 2.67; Hf 1.50 2.51 0.53; O -0.52 2.95 0.96; O 1.63 -2.10 1.72; O 1.09 2.55 -1.62; In 1.10 -0.60 3.09", "imaginary_wavenumber_cm⁻¹": 139}, "end": {"metals_about_the_emptied_site": "In3Hf"}, "end_over_the_start_eV": {"r²SCAN": -0.62, "HSE06": -0.44, "DD-PBE0": -0.45, "HISS": -0.36, "HSE06, relaxed": -0.38}, "barrier_eV": {"r²SCAN": 1.0, "HSE06": 1.21, "DD-PBE0": 1.2, "HISS": 1.46, "HSE06, relaxed": 1.23}, "barrier's_range_across_methods": {"eV": 0.47, "percent_of_their_mean": 38}, "zero-point_change_eV": -0.09, "rates": {"100 °C": {"prefactor_THz": 720.0, "log10_of_the_rate_per_second": {"r²SCAN": 1.4, "HSE06": -1.5, "DD-PBE0": -1.4, "HISS": -4.9, "HSE06, relaxed": -1.8}, "range_in_decades": 6.3}, "250 °C": {"prefactor_THz": 520.0, "log10_of_the_rate_per_second": {"r²SCAN": 5.1, "HSE06": 3.0, "DD-PBE0": 3.1, "HISS": 0.6, "HSE06, relaxed": 2.9}, "range_in_decades": 4.5}, "400 °C": {"prefactor_THz": 450.0, "log10_of_the_rate_per_second": {"r²SCAN": 7.2, "HSE06": 5.6, "DD-PBE0": 5.6, "HISS": 3.7, "HSE06, relaxed": 5.4}, "range_in_decades": 3.5}}}]}], "note_on_the_runs": "A run of rough relaxations has up to four, with the time of all and the steps of the longest.", "run_times": ["rough r²SCAN relaxations of a search, in our DFT code, 3 runs (154 atoms): 667 to 1,115 s each on 4 vCPUs (AMD EPYC, Intel Xeon).", "rough r²SCAN bands, with their saddles and descents, in our DFT code, 25 runs (154 atoms): 490 to 5,384 s each on 4 vCPUs (AMD EPYC, AMD EPYC 9755, Intel Xeon).", "r²SCAN saddle search and single point, in our DFT code, 3 runs (154 atoms): 394 to 399 s each on 8 vCPUs (AMD EPYC).", "single points in HSE06, DD-PBE0, HISS, with the search for lower states, in our DFT code, 6 runs (154 atoms): 42 to 60 s each on one H100.", "HSE06 saddle search and single point, in our DFT code, 3 runs (154 atoms): 29 to 34 s each on one H100.", "r²SCAN relaxation and single point, in our DFT code, 3 runs (154 atoms): 322 to 574 s each on 8 vCPUs (AMD EPYC, Intel Xeon).", "HSE06 relaxation and single point, in our DFT code, 3 runs (154 atoms): 22 to 23 s each on one H100.", "the whole cell's rough r²SCAN force constants, by finite differences, in our DFT code, 5 runs (154 atoms): 162 to 209 s each on one H100.", "single points in r²SCAN, HSE06, DD-PBE0, HISS, with the search for lower states, in our DFT code, 2 runs (154 atoms): 44 to 56 s each on one H100."]}